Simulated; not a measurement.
{"subject": "Segregation of Si to the Σ7 (321)[-111] symmetric tilt boundary of Cu (fcc)", "series": ["Guests at the Σ7 (321)[-111] symmetric tilt boundary of Cu (fcc), in which the guest changes", "Si at the grain boundaries of Cu (fcc), in which the boundary changes", "Si at the Σ7 (321)[-111] symmetric tilt boundary of fcc metals, in which the host changes"], "method": "Plane-wave PAW r²SCAN, at a cutoff of 450 eV, with no spin–orbit coupling, zero-point energy or entropy. The periodic cell has 200 sites and one guest for every 0.96 nm² of the boundary, 9.1 Å from its images. Its size is fixed, and its second boundary, whose atoms are held, is 12.2 Å away. The learned potential PET-MAD proposed forms at the boundary from 78 starts. r²SCAN relaxed 8 of those forms, mostly the likeliest to be lowest. The perfect crystal, in a cell of 108 sites, was searched likewise. The starts had the guest both on sites and in holes, and an atom that it replaces goes to the perfect crystal. A guest beside a vacancy wasn't tried, and a large one may lie lower there. Relaxations ran to 0.015 eV/Å, looser than the program's default, on 4 k-points with a Gaussian smearing of 0.25 eV. Each energy is a single point on 26 k-points, at a smearing of 0.15 eV, with a search for lower electronic states, extrapolated to no smearing. In those the program solves a few k-points and interpolates to the rest, which isn't its default, and the search's trials take a coarser mesh. The other cells' meshes are about as dense. The other methods are such single points on r²SCAN's lowest structures, scaled to their own volume of Cu: PBEsol (360 eV, lengths × 0.9964) and RPBE (360 eV, lengths × 1.0269). Neighbours are an element's atoms up to 1.25 times as far as its nearest. A segregation energy is a form's energy less that of the guest's lowest form in the perfect crystal, so a negative one means that the boundary binds it. Whether the guest would dissolve or precipitate isn't tested.", "known_errors": "In our tests on 14 cases in metals, twice the area moved the lowest segregation energy by 0.04 eV on average (6% of the mean size, and at most 0.20 eV), and the change in the work of separation by 0.05 eV on average (5% of the mean size, and at most 0.39 eV). Harder searches on other potentials found a form over 0.05 eV lower, in the bulk or at the boundary, in none of 40 random cases, and on the faces in 1 of 40.", "lab_check": "This sort missed its lab check, of segregation energies in metals. Differences between guests' enthalpies in one metal were off by 0.43 eV, or 139% of their measured size. The median of three of our higher-energy boundaries stood for a polycrystal. Ours is the lowest site's energy at 0 K, while a measurement is made hot, and averages over many sites.", "clean_boundary": {"method": "r²SCAN", "crystal": "fcc", "sigma": 7, "disorientation_deg": 38.21, "energy_J_m2": 0.951, "excess_volume_A": 0.25, "work_of_separation_J_m2": 2.79, "roomiest_hole_radius_A": 1.97, "roomiest_hole_radius_in_the_bulk_A": 1.79, "repeat_in_coincidence_cells": 1, "found_by": "A search of 1,609 trials on interatomic potentials, ranked by the learned PET-MAD, varied the grains' slide, the boundary's number of atoms and its repeat, at the crystal's composition. r²SCAN relaxed the lowest candidates, and this is the lowest of those that ended soundly, or the simplest that ties with it."}, "in_the_perfect_crystal": [{"form": "in place of Cu", "r²SCAN": {"site_without_the_guest": {"neighbours": "12 Cu at a mean 2.53 Å", "Voronoi_volume_A3": 11.4}, "guest_to_neighbours_A": {"Cu": [2.52, 2.52, 2.52, 2.52, 2.52, 2.52, 2.52, 2.52, 2.52, 2.52, 2.52, 2.52]}, "guest_Voronoi_volume_A3": 11.3, "largest_move_of_the_host_A": 0.02, "guest_Bader_charge_e": 0.1}}], "at_the_boundary": [{"form": "in place of Cu, 0.4 Å from the plane (the tightest site)", "such_places_per_nm2": 4.18, "r²SCAN": {"site_without_the_guest": {"neighbours": "10 Cu at a mean 2.47 Å", "Voronoi_volume_A3": 11.3}, "guest_to_neighbours_A": {"Cu": [2.28, 2.31, 2.32, 2.37, 2.39, 2.42, 2.44, 2.47, 2.62]}, "guest_Voronoi_volume_A3": 11.0, "largest_move_of_the_host_A": 0.07, "guest_Bader_charge_e": 0.2, "segregation_energy_eV": -0.39}}, {"form": "in place of Cu, 0.7 Å from the plane", "such_places_per_nm2": 4.18, "r²SCAN": {"site_without_the_guest": {"neighbours": "11 Cu at a mean 2.52 Å", "Voronoi_volume_A3": 11.8}, "guest_to_neighbours_A": {"Cu": [2.33, 2.38, 2.4, 2.42, 2.43, 2.47, 2.48, 2.49, 2.66, 2.67]}, "guest_Voronoi_volume_A3": 11.5, "largest_move_of_the_host_A": 0.08, "guest_Bader_charge_e": 0.16, "segregation_energy_eV": -0.25}}, {"form": "in place of Cu, 1.7 Å from the plane", "such_places_per_nm2": 4.18, "r²SCAN": {"site_without_the_guest": {"neighbours": "11 Cu at a mean 2.50 Å", "Voronoi_volume_A3": 11.5}, "guest_to_neighbours_A": {"Cu": [2.28, 2.38, 2.4, 2.44, 2.44, 2.46, 2.47, 2.49, 2.49, 2.69]}, "guest_Voronoi_volume_A3": 11.2, "largest_move_of_the_host_A": 0.1, "guest_Bader_charge_e": 0.19, "segregation_energy_eV": -0.22}}, {"form": "in place of Cu, 1.7 Å from the plane", "such_places_per_nm2": 4.18, "r²SCAN": {"site_without_the_guest": {"neighbours": "11 Cu at a mean 2.50 Å", "Voronoi_volume_A3": 11.5}, "guest_to_neighbours_A": {"Cu": [2.33, 2.4, 2.42, 2.45, 2.45, 2.45, 2.52, 2.54, 2.56, 2.6, 2.68]}, "guest_Voronoi_volume_A3": 11.3, "largest_move_of_the_host_A": 0.05, "guest_Bader_charge_e": 0.14, "segregation_energy_eV": -0.18}}, {"form": "in place of Cu, 1.1 Å from the plane", "such_places_per_nm2": 4.18, "r²SCAN": {"site_without_the_guest": {"neighbours": "11 Cu at a mean 2.56 Å", "Voronoi_volume_A3": 12.2}, "guest_to_neighbours_A": {"Cu": [2.31, 2.39, 2.41, 2.41, 2.42, 2.48, 2.49, 2.55, 2.57, 2.8]}, "guest_Voronoi_volume_A3": 11.7, "largest_move_of_the_host_A": 0.1, "guest_Bader_charge_e": 0.2, "segregation_energy_eV": -0.13}}, {"form": "in place of Cu, 0.5 Å from the plane", "such_places_per_nm2": 4.18, "r²SCAN": {"site_without_the_guest": {"neighbours": "12 Cu at a mean 2.59 Å", "Voronoi_volume_A3": 12.3}, "guest_to_neighbours_A": {"Cu": [2.39, 2.4, 2.41, 2.53, 2.55, 2.57, 2.57, 2.58, 2.59, 2.6, 2.74]}, "guest_Voronoi_volume_A3": 12.0, "largest_move_of_the_host_A": 0.08, "guest_Bader_charge_e": 0.11, "segregation_energy_eV": -0.12}}, {"form": "in place of Cu, 0.8 Å from the plane (the roomiest site)", "such_places_per_nm2": 4.18, "r²SCAN": {"site_without_the_guest": {"neighbours": "12 Cu at a mean 2.64 Å", "Voronoi_volume_A3": 13.2}, "guest_to_neighbours_A": {"Cu": [2.4, 2.48, 2.53, 2.55, 2.56, 2.57, 2.57, 2.64, 2.7, 2.71, 2.76, 2.99]}, "guest_Voronoi_volume_A3": 12.9, "largest_move_of_the_host_A": 0.12, "guest_Bader_charge_e": 0.1, "segregation_energy_eV": 0.12}}], "lowest_form": {"segregation_energy_eV": {"r²SCAN": -0.39, "PBEsol": -0.39, "RPBE": -0.38}, "agreement": "The methods agree on the sign. In r²SCAN, PBEsol and RPBE the boundary binds the guest. They span 0.01 eV, or 3% of the largest."}, "cohesion": {"method": "The cell is parted at the weakest cut that was found for the clean boundary (others may be as weak) by 13 Å of vacuum, with a dipole correction, and relaxed. The change in the work of separation is the guest's energy on the faces less that in its lowest form at the boundary (Rice and Wang's measure), so a positive one strengthens it and a negative one embrittles it. This is ideal brittle parting, with no plasticity, and it matters only as far as the guest gathers there. r²SCAN relaxed 5 of the potential's forms on the faces.", "lab_check": "This sort passed its lab check, of the sign of a guest's effect on cohesion in metals. Most of those measurements are loose, and the size of the change is unchecked.", "with_the_guest_in_its_lowest_form_on_or_just_under_either_face": {"form": "in place of Cu, in the outermost plane of a face", "r²SCAN": {"site_without_the_guest": {"neighbours": "6 Cu at a mean 2.45 Å"}, "guest_to_neighbours_A": {"Cu": [2.35, 2.38, 2.39, 2.39, 2.41, 2.43]}, "largest_move_of_the_host_A": 0.11, "guest_Bader_charge_e": 0.1, "change_in_work_function_eV": 0.12, "segregation_energy_eV": -0.42}, "change_in_work_of_separation_eV_per_guest": {"r²SCAN": -0.02, "PBEsol": 0.04, "RPBE": 0.12}, "at_this_coverage": {"r²SCAN": {"J_m2": 0.0, "percent_of_the_clean_work": -0.1}}, "agreement": "In RPBE it raises the work of separation of the boundary. In r²SCAN and PBEsol the value is within 0.05 eV of zero. They span 0.14 eV, or 117% of the largest."}, "with_the_guest_left_where_that_cut_finds_it": "the same form"}, "structure": {"about": "The lowest form at the boundary, relaxed in r²SCAN, in Å, from the guest outwards. The boundary is normal to z.", "cell": [[8.258, -3.862, 0.0], [8.258, 7.724, 0.0], [0.0, 0.0, 24.392]], "atoms": "Si 0.00 0.00 0.00; Cu -0.41 0.90 2.06; Cu -0.40 -1.78 1.42; Cu -0.02 0.84 -2.16; Cu -0.05 -1.75 -1.60; Cu -0.09 2.39 -0.08; Cu 1.96 -1.42 -0.09; Cu 2.13 1.14 -0.37; Cu -2.11 -0.32 -1.25; Cu -2.36 -0.33 1.09; Cu 1.66 -0.48 2.30; Cu 2.02 -0.55 -2.54; Cu -2.12 2.13 -1.66; Cu -2.02 -2.75 -0.38; Cu -2.49 2.08 1.50; Cu 1.64 1.95 2.93; Cu -0.41 -0.83 3.84; Cu 1.65 -2.96 2.10; Cu 3.84 -0.35 1.09; Cu 1.77 3.53 1.09; Cu -0.03 -0.86 -4.01; Cu -0.43 3.39 2.27; Cu 2.03 1.89 -3.07; Cu -0.06 3.32 -2.52; Cu -2.11 0.52 -3.59; Cu -2.10 -1.97 -3.06; Cu 2.03 -3.01 -2.18; Cu -4.07 1.15 -0.36; Cu 2.01 3.53 -1.26; Cu 4.08 -0.32 -1.25; Cu -2.48 -1.92 2.92; Cu -2.51 0.54 3.44; Cu -0.30 -4.20 1.09; Cu -2.07 3.84 0.02; Cu 2.05 -3.86 0.01; Cu -0.05 -4.20 -1.25; Cu -4.22 -1.43 -0.09; Cu 3.71 2.06 1.47; Cu -0.42 1.70 4.36; Cu -0.45 -3.31 3.42; Cu -0.03 1.65 -4.50; Cu 4.08 2.11 -1.64; Cu -0.04 -3.34 -3.58; Cu -4.19 -0.54 -2.51; Cu 0.07 4.98 -0.37; Cu 3.69 0.54 3.44; Cu 1.63 0.29 4.81; Cu -4.55 -0.47 2.27; Cu 3.70 -1.93 2.93; Cu 1.64 -2.16 4.38; Cu 2.02 0.26 -4.97; Cu 2.03 -2.21 -4.51; Cu -2.10 3.01 -4.02; Cu 4.09 0.52 -3.59; Cu -2.49 -4.33 2.26; Cu -2.47 3.04 3.85; Cu -2.13 -4.41 -2.52; Cu -4.17 1.89 -3.06; Cu -4.15 -3.01 -2.17; Cu 4.10 3.85 0.02; Cu -4.55 -2.94 2.09; Cu 1.62 4.41 3.43; Cu -2.10 -1.13 -5.46; Cu -2.48 -1.10 5.32; Cu 2.03 4.39 -3.59; Cu 3.72 3.04 3.84; Cu 5.78 0.92 2.09; Cu 1.65 2.77 5.32; Cu -0.42 0.02 6.24; Cu -0.43 -2.47 5.79; Cu -0.43 4.16 4.81; Cu -0.03 -0.02 -6.40; Cu 2.04 2.73 -5.46; Cu -0.04 4.12 -4.97; Cu -0.03 -2.50 -5.96; Cu -2.49 1.39 5.80; Cu -2.10 1.36 -5.96; Cu 4.10 3.01 -4.02; Cu -2.50 -3.57 4.80; Cu -2.10 -3.60 -4.97; Cu -4.17 0.26 -4.97; Cu -0.03 5.75 -3.06; Cu -4.16 -2.21 -4.51; Cu 6.10 2.42 -0.09; Cu 3.71 -1.10 5.32; Cu 6.17 0.85 -2.17; Cu -4.56 0.29 4.81; Cu -4.55 -2.16 4.37; Cu -6.24 -1.75 -1.63; Cu 4.10 -1.14 -5.46; Cu -6.61 -1.80 1.47; Cu 3.70 1.40 5.80; Cu 1.64 -1.35 6.74; Cu -0.43 2.51 6.73; Cu -0.42 -4.95 5.31; Cu 2.03 -1.39 -6.88; Cu -0.03 2.47 -6.88; Cu 4.10 1.36 -5.96; Cu -0.03 -4.99 -5.45; Cu 5.77 1.71 4.37; Cu -6.22 -0.85 -4.02; Cu 1.64 1.12 7.22; Cu 1.64 -3.85 6.24; Cu -6.60 -0.83 3.85; Cu 2.05 1.09 -7.39; Cu 2.04 -3.88 -6.40; Cu 6.16 1.66 -4.51; Cu -2.49 -0.28 7.69; Cu -2.09 -0.33 -7.83; Cu -2.48 -2.74 7.23; Cu -4.16 -1.39 -6.88; Cu -2.08 -2.78 -7.39; Cu 3.71 3.88 6.24; Cu -4.56 -1.35 6.74; Cu -0.43 -1.63 8.18; Cu 5.77 0.02 6.24; Cu -0.04 -1.66 -8.36; Cu 4.10 3.85 -6.40; Cu 3.70 -0.27 7.69; Cu -4.15 1.09 -7.39; Cu 7.84 1.94 2.93; Cu -4.55 1.12 7.23; Cu 1.64 3.59 7.69; Cu -0.42 0.86 8.61; Cu -0.42 -4.14 7.69; Cu -0.42 4.98 7.22; Cu 0.00 0.84 -8.77; Cu 2.04 3.54 -7.83; Cu -2.49 2.23 8.18; Cu 4.10 -0.33 -7.82; Cu -0.03 -4.19 -7.82; Cu 6.17 -0.01 -6.40; Cu -0.02 4.95 -7.39; Cu -2.10 2.21 -8.36; Cu -6.22 -2.50 -5.96; Cu -6.62 -2.47 5.80; Cu 5.77 2.51 6.74; Cu 3.70 2.23 8.18; Cu 1.64 -3.01 8.61; Cu 1.63 -0.51 9.14; Cu 2.06 -3.02 -8.77; Cu 2.04 -0.56 -9.27; Cu 6.16 2.47 -6.88; Cu 4.09 2.21 -8.36; Cu -0.43 3.35 9.14; Cu -0.02 3.30 -9.27; Cu 1.66 1.92 9.67; Cu -4.13 -3.02 -8.76; Cu -2.47 -1.94 9.67; Cu -4.15 -0.56 -9.28; Cu -4.55 -3.00 8.61; Cu -4.56 -0.51 9.14; Cu 2.04 1.85 -9.94; Cu -2.09 0.46 -10.11; Cu -2.50 0.53 10.02; Cu -2.09 -2.02 -9.94; Cu 5.77 0.86 8.61; Cu -2.50 -4.38 9.14; Cu -2.09 -4.42 -9.27; Cu 3.72 -1.94 9.67; Cu -6.23 -1.66 -8.36; Cu -0.44 -3.34 10.02; Cu -0.42 -0.74 10.56; Cu -6.62 -1.63 8.18; Cu -0.03 -3.40 -10.11; Cu 3.69 0.53 10.02; Cu -0.03 -0.68 -10.72; Cu 6.19 0.84 -8.77; Cu 4.10 0.46 -10.11; Cu -4.15 1.85 -9.94; Cu 1.62 4.39 10.02; Cu -0.42 1.70 10.94; Cu 2.04 4.32 -10.11; Cu -0.16 1.72 -11.11; Cu 1.64 -2.16 10.94; Cu -2.49 3.12 10.56; Cu -2.09 3.18 -10.72; Cu -0.02 5.71 -9.94; Cu 1.90 -2.14 -11.11; Cu 3.71 3.12 10.56; Cu 1.53 0.24 11.81; Cu 4.10 3.18 -10.72; Cu -4.55 -2.16 10.94; Cu -4.29 -2.14 -11.11; Cu -2.44 -1.05 12.09; Cu -6.22 -0.68 -10.72; Cu -0.46 -2.47 -12.18; Cu -6.62 -0.74 10.56; Cu 5.77 1.70 10.94; Cu -0.53 4.10 11.81; Cu -2.52 1.39 -12.18; Cu 1.68 2.81 12.09; Cu 7.85 1.92 9.67; Cu -2.60 -3.63 11.81; Cu -4.66 0.24 11.81; Cu 3.75 -1.05 12.09; Cu 6.03 1.72 -11.11; Cu 3.67 1.39 -12.18; Cu -0.38 -4.91 12.09; Cu -6.65 -2.47 -12.18"}, "run_times": ["relaxations with the learned potential PET-MAD, which propose the guest's sites, 3 runs (108 to 200 atoms): 118 to 575 s each on 16 vCPUs (AMD EPYC, Intel Xeon).", "r²SCAN relaxation, 4 runs (108 to 109 atoms): 94 to 186 s each on 8 vCPUs (AMD EPYC).", "r²SCAN single point, with a search for lower electronic states, in the DFT code, 2 runs (108 atoms): 354 to 399 s each on 16 vCPUs (AMD EPYC).", "PBEsol stresses of the perfect crystal, for its lattice, in the DFT code (1 atoms): 4 s on 16 vCPUs (AMD EPYC).", "PBEsol single point, with a search for lower electronic states, in the DFT code, 2 runs (108 atoms): 319 to 565 s each on 8 vCPUs (AMD EPYC).", "RPBE stresses of the perfect crystal, for its lattice, in the DFT code (1 atoms): 5 s on 16 vCPUs (AMD EPYC).", "RPBE single point, with a search for lower electronic states, in the DFT code, 2 runs (108 atoms): 466 to 529 s each on 8 vCPUs (AMD EPYC).", "r²SCAN relaxation, 11 runs (200 to 201 atoms): 145 to 338 s each on 16 vCPUs (AMD EPYC, Intel Xeon).", "r²SCAN relaxation, 8 runs (200 to 201 atoms): 13 to 18 s each on one H100.", "r²SCAN single point, with a search for lower electronic states, in the DFT code, 2 runs (200 atoms): 68 to 103 s each on one H200.", "r²SCAN single point, with a search for lower electronic states, in the DFT code, 9 runs (200 atoms): 68 to 110 s each on one H100.", "PBEsol single point, with a search for lower electronic states, in the DFT code, 2 runs (200 atoms): 36 to 49 s each on one H100.", "PBEsol single point, with a search for lower electronic states, in the DFT code, 2 runs (200 atoms): 28 to 39 s each on one H200.", "RPBE single point, with a search for lower electronic states, in the DFT code, 2 runs (200 atoms): 33 to 43 s each on one H100.", "RPBE single point, with a search for lower electronic states, in the DFT code, 2 runs (200 atoms): 29 to 41 s each on one H200."]}